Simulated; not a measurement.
{"reaction": "W(NH2)3Cl2 + NH3 → W(NH2)4Cl + HCl", "what": "Protolysis in the gas: the NH2 of NH3 takes the place of Cl on W, and that leaves with its H.", "about": "One reaction of two uncharged molecules in the gas. The first is a precursor for atomic layer or chemical vapour deposition, a fragment of one or the product of its earlier exchanges, and the other a co-reactant, etchant, by-product or radical that it may meet. Such reactions run where doses overlap, and are only analogues of those on a surface. The reaction was listed by rule, so the same pair may react faster in another way, and its molecules may never have been made. Each is taken as a monomer, though some, such as BH3 and many of Al's, dimerise. Formulas show which atoms are joined, and no multiple bonds.", "method": {"program": "PySCF 2.15.1, in Gaussian basis sets with density fitting. Elements beyond Kr have scalar-relativistic core potentials, and lighter ones no relativity.", "search": "The learned potential OrbMol-v2 searched each molecule's shapes, conformers and spins. It sought the path from random guesses with the bonds half made, and by drawing the free molecules together, and followed each saddle down on both sides. Isomers of one complex are taken to interconvert freely.", "structures": "The lowest few forms of each molecule and the lowest path's saddles were relaxed in ωB97X-D3(BJ), in def2-TZVP with def2-SVP on C and H. So were that path's intermediates, and the reactants' complex and the deepest one where the potential binds them by over 34 kJ/mol, in one whole spin. That functional also gave the harmonic vibrations (by finite differences), the dipoles, the Mayer bond orders and the Hirshfeld charges, whose free atoms are spherical, spin-restricted Hartree–Fock ones.", "energies": "Single points on those structures in def2-TZVPD, with no counterpoise correction. ωB97M-V is the main method, and each molecule has the spin that is lowest in it. Open shells are unrestricted, and so is a singlet saddle, pair's complex or molecule with a partly filled d shell, where ωB97X-D3(BJ) finds that lower. Those states were tested for stability only in that functional, from which the others start. The d⁰ molecules of Cr, Ru and Os were tested too, unless a doubt says otherwise, but are taken as open shells only where all four functionals prefer that by 8 kJ/mol or more, since exact exchange favours it. Other singlet molecules are restricted and untested. r²SCAN has no exact exchange, and usually puts barriers too low. Spin–orbit coupling is left out, but for the levels of free O, OH and halogen atoms, which are from separate first-order PBE0 runs in our DFT code.", "CCSD(T)": "On restricted Hartree–Fock orbitals with a frozen core, in def2-TZVPP, plus MP2's change on going to def2-QZVPP. It isn't extrapolated to a complete basis. Transition metals' outer s and p shells, and the d shells of Ga to Br and In to I, are correlated in these valence bases with no counterpoise correction, which overbinds their saddles and complexes (by up to 26 kJ/mol, or 39%, in a few tests in MP2).", "thermal_terms": "Ideal gases at 1 bar, of rigid rotors with unscaled harmonic vibrations, each in one conformer. The entropy of modes under about 100 cm⁻¹ is damped by Grimme's formula. All the methods share these terms.", "rates": "Transition-state theory from the free reactants over each saddle, with Eckart's tunnelling. That is in series with their meeting, as hard spheres 5 Å across, and with the products' parting, by detailed balance with such a meeting (or for a single product, with its falling apart at kT/h). They're forward rates, in the limit of high pressure, with any complex in a steady state. An error of 10 kJ/mol changes one eightfold at 300 °C. The shared entropies' error can be tenfold too, and isn't in the spread."}, "known_errors": ["Against measurements on small molecules, ωB97M-V missed three of our five marks. Its reaction enthalpies are off by 7 kJ/mol on average (8%) in 27 cases with no transition metal, which passed, and by 20 (24%) in 14 with one, which missed. Its 16 rates of abstraction are off threefold on average, which passed. Its 12 other rates are off twentyfold, and their changes between like cases by 106%, which missed. The worst are its only two of transition metals: Ti(NMe2)4 with NH3 is ten million times too slow, for no known reason, and Fe(CO)4 with H2, which changes spin, 20,000 times too fast. Its 20 activation energies are off by 7 kJ/mol (42%), which missed. In that order CCSD(T), which lacks that Ti case, is off by 6%, 16%, elevenfold, eightfold and 21%. Four more cases have no calculated rate. Nearly all the rates are of silanes and germanes, and none is of Mo, W, Ru, Rh or Ir, nor of an exchange between centres, a silylation, an addition to an oxo or a transfer of O.", "In 47 random cases with a rate, most of them small, a separate search from other random starts gave one over ten times higher in 1 (2%), by 300,000 times, and over ten times lower in 2.", "DFT refines only the potential's lowest saddle for a stage, unless that fails. "], "molecules": {"W(NH2)3Cl2": {"spin": "doublet", "reacting_bonds": ["W–Cl 2.38 Å, order 0.89"], "charges_e": ["W +0.60"], "dipole_D": 5.92, "symmetry_number": 1}, "NH3": {"spin": "singlet", "reacting_bonds": ["H–N 1.01 Å, order 1.00"], "dipole_D": 1.7, "symmetry_number": 3}, "W(NH2)4Cl": {"spin": "doublet", "reacting_bonds": ["W–N 1.95 Å, order 1.19"], "charges_e": ["W +0.63"], "dipole_D": 4.81, "symmetry_number": 1}, "HCl": {"spin": "singlet", "reacting_bonds": ["H–Cl 1.28 Å, order 0.99"], "dipole_D": 1.26, "symmetry_number": 1}}, "reaction_enthalpy_at_298_K_kJ_mol": {"ωB97M-V": 50.2, "PW6B95-D3(BJ)": 57.6, "PBE0-D3(BJ)": 55.9, "r²SCAN-D4": 56.7, "CCSD(T)": 49.6, "range": "8.0 kJ/mol, 15% of their mean size", "signs": "agree"}, "of_which_zero_point_kJ_mol": -10.3, "reaction_entropy_at_298_K_J_mol_K": -0.6, "ωB97M-V_reaction_free_energy_at_1_bar_kJ_mol": {"100 °C": 50.2, "200 °C": 49.7, "300 °C": 49.0, "400 °C": 48.0}, "paths": [{"whole_spin": "doublet", "tries": 248, "path": "The lowest found. A lower one may exist.", "stages": [{"saddle_between": "the reactants' complex and the products' complex, by descents in DFT", "imaginary_mode_cm-1": "573i", "enthalpy_over_the_free_reactants_at_298_K_kJ_mol": {"ωB97M-V": 27.4, "PW6B95-D3(BJ)": 31.7, "PBE0-D3(BJ)": 16.2, "r²SCAN-D4": 14.6, "CCSD(T)": 27.5, "range": "17.1 kJ/mol, 73% of their mean size", "signs": "agree"}, "of_which_zero_point_kJ_mol": -6.3, "entropy_at_298_K_J_mol_K": -146.7, "parting": ["W–Cl 3.76 Å, order 0.10", "H–N 1.39 Å, order 0.33"], "forming": ["W–N 2.06 Å, order 0.85", "H–Cl 1.48 Å, order 0.64"], "charge_on_the_first_reactants_atoms_e": -0.11, "spin_on_them": 0.98, "structure_Å": "W 0.00 0.00 0.00; Cl -0.87 1.36 1.76; Cl 2.43 -2.72 0.88; N 0.87 -0.95 -1.43; H 0.84 -0.73 -2.42; H 1.49 -1.74 -1.24; N -1.26 -1.38 0.48; H -1.36 -2.24 -0.03; H -1.93 -1.25 1.22; N -0.54 1.39 -1.23; H -0.45 1.36 -2.24; H -1.09 2.18 -0.93; N 1.79 0.06 1.00; H 2.11 -1.29 1.08; H 2.60 0.39 0.48; H 1.78 0.52 1.91"}], "lowest_complexes_found": [{"what": "the reactants' complex", "enthalpy_over_the_free_reactants_at_298_K_kJ_mol": {"ωB97M-V": -68.1, "PW6B95-D3(BJ)": -66.9, "PBE0-D3(BJ)": -69.6, "r²SCAN-D4": -69.3, "range": "2.7 kJ/mol, 4% of their mean size", "signs": "agree"}, "entropy_at_298_K_J_mol_K": -151.6, "parting": ["W–Cl 2.36 Å, order 0.95", "H–N 1.01 Å, order 0.96"], "forming": ["W–N 2.35 Å, order 0.39", "H–Cl 2.67 Å, order 0.00"], "charge_on_the_first_reactants_atoms_e": -0.22, "spin_on_them": 1.0}, {"what": "an intermediate that of the reacting bonds has only the old H–N and the new W–N, off the path that was found", "enthalpy_over_the_free_reactants_at_298_K_kJ_mol": {"ωB97M-V": 3.6, "PW6B95-D3(BJ)": 8.6, "PBE0-D3(BJ)": -2.2, "r²SCAN-D4": 1.4, "range": "10.8 kJ/mol, of values near zero", "signs": "differ"}, "entropy_at_298_K_J_mol_K": -151.6, "parting": ["W–Cl 3.70 Å, order 0.14", "H–N 1.05 Å, order 0.88"], "forming": ["W–N 2.26 Å, order 0.49", "H–Cl 2.04 Å, order 0.23"], "charge_on_the_first_reactants_atoms_e": -0.19, "spin_on_them": 0.97}]}], "rates": {"°C": [100, 200, 300, 400], "log10_rate_constant_cm3_per_molecule_and_s": {"ωB97M-V": [-18.0, -17.0, -16.3, -15.9], "PW6B95-D3(BJ)": [-18.6, -17.5, -16.7, -16.2], "PBE0-D3(BJ)": [-17.3, -15.9, -15.4, -15.0], "r²SCAN-D4": [-17.4, -15.9, -15.2, -14.9], "CCSD(T)": [-18.0, -17.0, -16.4, -15.9], "range": [1.3, 1.6, 1.5, 1.3]}, "ωB97M-V_log10_chance_per_collision": [-8.7, -7.8, -7.2, -6.7], "ωB97M-V_limited_at_300_°C_by": "a saddle", "ωB97M-V_tunnelling_factor_at_the_highest_saddle": [1.0, 1.0, 1.0, 1.0]}, "doubts": ["An open 5d shell has strong spin–orbit coupling, which is left out, and can move these energies by tens of kJ/mol."], "run_times": ["search over shapes, conformers and spins, with the learned potential OrbMol-v2, 4 runs (2 to 14 atoms): 10 to 64 s each on 4 vCPUs (AMD EPYC, Intel Xeon).", "ωB97X-D3(BJ) relaxations and vibrations, and single points in four functionals, in PySCF, 2 runs (12 to 14 atoms): 1,744 to 3,061 s each on 8 vCPUs (AMD EPYC).", "ωB97X-D3(BJ) relaxations and vibrations, and single points in four functionals, in PySCF, 2 runs (2 to 4 atoms): 8 to 16 s each on 4 vCPUs (AMD EPYC).", "search for a reaction's path, with the learned potential OrbMol-v2, 2 runs (16 atoms): 358 to 368 s each on 16 vCPUs (Intel Xeon).", "ωB97X-D3(BJ) saddle search and vibrations, and single points in four functionals, in PySCF, 2 runs (16 atoms): 3,647 to 6,012 s each on 8 vCPUs (AMD EPYC).", "ωB97X-D3(BJ) relaxation of a complex, its vibrations, and single points in four functionals, in PySCF, 2 runs (16 atoms): 1,870 to 1,982 s each on 8 vCPUs (AMD EPYC).", "CCSD(T) in PySCF, with no result as it passed its time limit, 2 runs: 24,004 s each on 32 vCPUs (Intel Xeon).", "CCSD(T) in a triple-zeta basis, and MP2 in that and a quadruple-zeta one, in PySCF, 2 runs (16 atoms): 14,942 to 17,112 s each on 60 vCPUs (AMD EPYC, Intel Xeon).", "CCSD(T) in a triple-zeta basis, and MP2 in that and a quadruple-zeta one, in PySCF, 2 runs (12 to 14 atoms): 6,165 to 8,323 s each on 32 vCPUs (AMD EPYC, Intel Xeon).", "CCSD(T) in a triple-zeta basis, and MP2 in that and a quadruple-zeta one, in PySCF, 2 runs (2 to 4 atoms): 4 to 8 s each on 4 vCPUs (AMD EPYC)."]}